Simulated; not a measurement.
{"formula": "Cu6TiVSe8", "space_group": "P-4m2", "property": "Bader charges", "method": {"name": "r²SCAN, with Bader's analysis of the density", "program": "our DFT code", "known_error": "In our tests on over 100 crystals, our DFT code's and VASP's mean charges of an element differed by 0.01 e in the median, and by about 0.3 e at most, in perchlorates, where our DFT code's match a calculation with all the electrons."}, "notes": ["Sites are numbered by element in the order of the structure's list, and are given only where an element's atoms differ by 0.05 e or more.", "A Bader charge is not an oxidation state: in a salt it's usually smaller, and in an alloy it also counts how the atoms share the space.", "Our own script averages the atoms' charges, and gives any maximum of the density on a bond between two like atoms of a non-metal or metalloid to those atoms.", "Electrons between the atoms, as in an electride, count as an atom's unless the density has a maximum there."], "values": {"mean_charges_e": {"Cu": 0.39, "Ti": 1.58, "V": 1.35, "Se": -0.66}, "charges_of_unlike_sites_e": {"Se1": -0.61, "Se2": -0.71}, "mean_basin_volumes_Å3": {"Cu": 14.8, "Ti": 9.9, "V": 10.1, "Se": 30.7}}, "structure": {"cell": {"a": 7.947, "c": 5.616}, "sites": [["Cu", "1a", 0, 0, 0], ["Cu", "1b", 0.5, 0.5, 0], ["Cu", "4i", 0.2489, 0.2489, 0.5], ["Ti", "1c", 0.5, 0.5, 0.5], ["V", "1d", 0, 0, 0.5], ["Se", "4j", 0.2399, 0, 0.2598], ["Se", "4k", 0.2522, 0.5, 0.2527]], "relaxed_in": "r²SCAN", "starting_structure": "a guess, made by putting other elements into another crystal's structure, and relaxing or resizing it with learned potentials"}, "ground_state": {"method": "r²SCAN", "program": "our DFT code", "energy_above_hull_meV_per_atom": 0, "magnetic_order": "none"}, "notes_on_the_results": {"notes": ["The remaining notes are on the crystal's structure and ground state.", "The ground state's Fermi level lies about 0.3 eV below a gap of about 1.0 eV, with 1 hole between them for every 16 atoms."]}, "run_times": {"this_property": ["Our DFT code, r²SCAN single point with Bader charges (16 atoms, 588 k-points): 48 s on 16 vCPUs (AMD EPYC)."]}}